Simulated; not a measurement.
{"material": "I-42m Cu₂CdGeSe₄(103) on I4₁/amd HfSiO₄(101)", "family": "junctions of semiconductors and insulators", "design": {"substrate": "HfSiO4", "film": "Cu2CdGeSe4", "fit": 1}, "method": "One abrupt interface between two stoichiometric slabs in vacuum, at 0 K, with the film strained to the substrate. Indices are on the axes of each space group's standard setting. Each crystal was relaxed beforehand in r²SCAN+rVV10 in VASP. The learned potential PET-MAD ranked its faces and endings, and with D3 chose the arrangement, and but for magnetic metals and some other magnets set the film's thinning and inner displacements and each slab's far face, which DFT holds as they are. r²SCAN+rVV10 in our DFT code (PAW, 480 eV, dipole correction) relaxed up to 6 Å on each side of the interface, and the same atoms of each slab alone, for up to three pairs of endings. The values are those of the pair with the highest work of separation less the cost of its two cuts, which is the potential's less what the bare slabs gain in DFT. Band edges are those of the unstrained bulk crystals in HSE06, plus any spin–orbit shift from r²SCAN in VASP, lined up by the atoms' potentials in each slab's middle, and followed to the interface along any field there.", "check_against_measurements": {"summary": "The valence offsets were compared with published measurements on 103 pairs, whatever face was measured, and the conduction offsets on 40, many of them derived from measured gaps. They were 0.91 and 0.93 eV off (root mean square). Half of the valence offsets were within 0.38 eV, but 19 missed by over 1 eV, and the worst by 3.9 eV. Sorted afterwards, those with a face that is said to be made neutral by a partly filled plane, or with a warning of a field, did no better than predicting no change, and those with a gap of over 6 eV were about 1.2 eV off. The work and the dipole are unchecked. About a fifth of the library was added after this comparison: most of its magnets, ordered alloys and semimetals, every crystal of over 24 atoms, and those with Pr, Nd or a noble gas.", "properties": {"valence offset": {"bar": "missed, with a mean error in a change of 0.92 eV, against a bar of 0.35 and 1.76 for predicting no change", "least_change_taken_as_resolved": "0.95 eV"}, "conduction offset": {"bar": "missed, with a mean error in a change of 0.70 eV, against a bar of 0.35 and 1.42 for predicting no change", "least_change_taken_as_resolved": "0.95 eV"}}}, "known_limit": "Our DFT code often warns that a k-mesh, which is shifted off Γ, lacks the crystal's symmetry. For 107 bulk crystals with that warning, the HSE06 gaps were within 0.1 eV of VASP's. Its effect on the slabs is untested.", "warnings": ["Nothing tests how far the two crystals would react in time, or whether this interface could be grown. Other faces, endings or oxygen contents can give very different values."], "caution": "Some of these results are doubtful; see the notes after them.", "substrate": {"formula": "HfSiO4", "space_group": "I4_1/amd", "lattice_lengths_A": [6.557, 6.557, 5.963], "face": "(101)", "cells_in_the_ending": 1, "outer_planes_before_relaxing": "Hf, O₃ at 0.4 Å, SiO at 1.1 Å, SiO at 2.2 Å", "on_the_relaxed_bare_face": "each element's outermost atom lies at a depth of 0.0 Å for O, 0.2 Å for Hf and 0.8 Å for Si", "hse06_gap_eV": 7.29, "r2scan_rvv10_gap_without_spin_orbit_coupling_eV": 6.06, "spin_orbit_coupling_included": true, "bare_ionisation_energy_eV": 7.26, "bare_electron_affinity_eV": -0.03}, "film": {"formula": "Cu2CdGeSe4", "space_group": "I-42m", "lattice_lengths_A": [5.754, 5.754, 11.037], "face": "(103)", "cells_in_the_ending": 1, "outer_planes_before_relaxing": "Cu, Se at 0.3 Å, Cd at 0.8 Å, Se at 1.2 Å", "on_the_relaxed_bare_face": "each element's outermost atom lies at a depth of 0.0 Å for Se, 0.6 Å for Cu, 1.0 Å for Cd and 2.0 Å for Ge", "note": "The lattice lengths are the unstrained crystal's, and the bare levels the strained film's.", "hse06_gap_eV": 0.83, "r2scan_rvv10_gap_without_spin_orbit_coupling_eV": 0.17, "spin_orbit_coupling_included": true, "bare_ionisation_energy_eV": 5.45, "bare_electron_affinity_eV": 4.63}, "fit": "1 cell of Cu₂CdGeSe₄(103) on 2 of HfSiO₄(101), with [010] along [1-1-1], in 58.1 Å² and 184 atoms; the film is strained by +3.6% and −4.9% in the plane and +1.4% along its normal", "values": {"valence_offset_eV": 2.91, "conduction_offset_eV": -3.56, "work_of_separation_J_per_m2": 1.11, "shortest_distance_across_A": 2.0, "interface_dipole_eV": 1.1, "alignment": "straddling (type I), with the lower conduction edge in Cu₂CdGeSe₄ and the higher valence edge in Cu₂CdGeSe₄"}, "standard_errors": {}, "definitions": {"valence_offset_eV": "The film's valence edge less the substrate's.", "conduction_offset_eV": "The film's conduction edge less the substrate's.", "work_of_separation_J_per_m2": "The energy to part the interface into two relaxed slabs, with the film still strained.", "shortest_distance_across_A": "The shortest distance between an atom of the substrate and one of the film.", "interface_dipole_eV": "How far joining raises the film's levels against the substrate's, from where a common vacuum level puts them."}, "search": ["the learned potential PET-MAD, with D3's dispersion, relaxed 32 placings of 2 pairs of endings, and has a work of separation of 1.08 J/m² for this one", "HfSiO₄ ends, before relaxing and in one cell of its face, in Hf, O₃ at 0.4 Å, SiO at 1.1 Å, SiO at 2.2 Å", "Cu₂CdGeSe₄ ends, before relaxing and in one cell of its face, in Cu, Se at 0.3 Å, Cd at 0.8 Å, Se at 1.2 Å"], "other_endings": ["in the same DFT with Cu₂CdGeSe₄ ending in Se, Ge at 0.5 Å, CuSe at 1.2 Å, Se at 1.7 Å, which ranks 0.35 J/m² behind: valence offset +2.52 eV, conduction offset −3.94 eV, dipole +0.86 eV and work of separation 0.77 J/m², with a bare ionisation energy of 5.60 eV for Cu₂CdGeSe₄ and Ge–O nearest across (its joined cell's furthest atom, of Se, moved 0.72 Å)"], "bonding": "shortest distance across 2.00 Å (Cu–O, the film's atom first); contacts within 1.17 times their covalent radii and 0.7 Å of both atoms' shortest: Cu–O 3.4 per nm² at 2.00–2.29 Å, Cd–O 5.2 per nm² at 2.34–2.43 Å, Se–Hf 3.4 per nm² at 2.62–2.71 Å", "structure": {"cell_A": [[5.512, 0.0, 0.0], [-2.288, 10.542, 0.0], [0.0, 0.0, 60.48]], "symbols": "Hf O O O O Si Si O O O O Hf Hf O O O O Si Si O O O O Hf Hf O O O O Si Si O O O O Hf Hf O O O O Si Si O O O O Hf Hf O O O O Si Si O O O O Hf Hf O O O O Si Si O O O O Hf Hf O O O O Si Si O O O O Hf Hf O O O O Si Si O O O O Hf Hf O O O O Si Si O O O O Hf Hf O O O O Si Si O O O O Hf Se Ge Se Cu Se Cd Se Cu Se Ge Se Cu Se Cd Se Cu Se Ge Se Cu Se Cd Se Cu Se Ge Se Cu Se Cd Se Cu Se Ge Se Cu Se Cd Se Cu Se Ge Se Cu Se Cd Se Cu Se Ge Se Cu Se Cd Se Cu Se Ge Se Cu Se Cd Se Cu", "substrate_atoms": 120, "positions_from_the_learned_potential_A": [[4.5, 3.33, 6.98], [3.13, 4.77, 6.81], [-0.03, 1.6, 6.81], [2.88, 2.13, 7.27], [0.55, 4.49, 7.63], [0.28, 0.2, 7.55], [2.95, 2.19, 8.85], [4.29, 3.17, 9.0], [0.4, 0.3, 9.23], [1.69, 2.77, 9.66], [3.14, 0.81, 9.66], [0.31, 4.31, 9.95], [1.39, 1.03, 11.02], [-0.04, 2.54, 11.37], [4.03, 4.49, 11.37], [1.27, 5.02, 11.63], [2.86, 2.11, 12.13], [4.16, 3.08, 12.14], [1.41, 5.12, 13.25], [1.1, 0.81, 13.27], [4.3, 3.18, 13.76], [4.0, 0.39, 14.04], [1.55, 3.71, 14.04], [2.55, 1.89, 14.35], [-0.21, 3.93, 15.45], [2.24, 0.15, 15.76], [0.8, 2.1, 15.76], [3.55, 2.63, 16.05], [1.25, 5.0, 16.54], [0.94, 0.69, 16.56], [3.69, 2.73, 17.66], [-0.51, 3.7, 17.68], [1.08, 0.8, 18.17], [2.39, 3.28, 18.46], [3.83, 1.33, 18.46], [0.94, 4.77, 18.76], [2.08, 1.54, 19.86], [0.63, 3.03, 20.17], [-0.81, 4.99, 20.17], [0.33, 0.24, 20.46], [3.53, 2.61, 20.95], [-0.68, 3.58, 20.97], [0.47, 0.35, 22.07], [1.77, 1.31, 22.09], [-0.54, 3.68, 22.59], [4.68, 0.89, 22.86], [2.21, 4.21, 22.85], [3.24, 2.4, 23.19], [0.45, 4.42, 24.28], [2.95, 0.67, 24.59], [1.5, 2.62, 24.61], [4.26, 3.13, 24.96], [0.35, 0.23, 25.27], [1.66, 1.21, 25.39], [4.38, 3.23, 26.61], [0.2, 4.2, 26.63], [1.73, 1.25, 27.0], [3.11, 3.84, 27.37], [4.61, 1.81, 27.36], [0.04, 0.02, 27.34], [0.6, 8.6, 6.98], [-0.77, 10.04, 6.81], [1.58, 6.87, 6.81], [-1.02, 7.4, 7.27], [2.16, 9.76, 7.63], [1.89, 5.48, 7.55], [-0.95, 7.46, 8.85], [0.39, 8.45, 9.0], [2.02, 5.57, 9.23], [3.3, 8.04, 9.66], [-0.76, 6.08, 9.66], [1.92, 9.58, 9.95], [3.0, 6.3, 11.02], [1.57, 7.81, 11.37], [0.13, 9.76, 11.37], [2.88, 10.29, 11.63], [-1.04, 7.39, 12.13], [0.26, 8.35, 12.14], [3.02, 10.39, 13.25], [2.71, 6.08, 13.27], [0.4, 8.45, 13.76], [0.1, 5.66, 14.04], [3.16, 8.98, 14.04], [-1.35, 7.16, 14.35], [1.41, 9.2, 15.45], [3.85, 5.42, 15.76], [2.41, 7.37, 15.76], [-0.35, 7.9, 16.05], [2.86, 10.27, 16.54], [2.55, 5.96, 16.56], [-0.21, 8.0, 17.66], [1.1, 8.97, 17.68], [2.69, 6.07, 18.17], [-1.51, 8.55, 18.46], [-0.07, 6.6, 18.46], [2.55, 10.04, 18.76], [3.69, 6.81, 19.86], [2.24, 8.31, 20.17], [0.8, 10.26, 20.17], [1.94, 5.51, 20.46], [-0.37, 7.89, 20.95], [0.94, 8.85, 20.97], [2.08, 5.62, 22.07], [3.38, 6.58, 22.09], [1.06, 8.95, 22.58], [0.77, 6.16, 22.85], [-1.69, 9.48, 22.85], [-0.68, 7.65, 23.17], [2.06, 9.68, 24.24], [-0.96, 5.94, 24.59], [3.08, 7.88, 24.58], [0.27, 8.44, 24.91], [1.95, 5.51, 25.26], [3.26, 6.49, 25.39], [0.44, 8.5, 26.53], [1.77, 9.47, 26.47], [3.35, 6.56, 26.99], [-0.76, 9.13, 27.44], [0.69, 7.1, 27.28], [1.77, 5.3, 27.39], [3.93, 1.23, 53.67], [3.19, 3.05, 52.57], [4.22, 5.08, 52.9], [3.36, 6.91, 51.72], [-0.89, 8.87, 52.04], [-0.02, 0.5, 51.65], [1.4, 2.81, 51.09], [-0.11, 4.72, 50.83], [1.41, 6.6, 50.48], [0.27, 8.65, 50.0], [3.94, 0.03, 49.49], [2.75, 2.09, 49.22], [4.25, 3.94, 48.84], [2.93, 6.18, 48.38], [-1.03, 8.29, 48.0], [3.1, 10.2, 47.6], [1.24, 1.65, 47.42], [0.04, 3.64, 46.85], [1.39, 5.58, 46.31], [0.25, 7.68, 46.07], [1.77, 9.51, 45.71], [2.69, 1.18, 45.26], [4.26, 3.3, 44.86], [2.87, 5.22, 44.46], [-1.27, 7.2, 44.27], [3.04, 9.2, 43.71], [1.17, 0.59, 43.17], [0.03, 2.69, 42.93], [1.55, 4.53, 42.57], [0.18, 6.74, 42.12], [1.75, 8.86, 41.72], [2.65, 0.23, 41.32], [4.02, 2.21, 41.13], [2.82, 4.21, 40.56], [4.17, 6.14, 40.03], [3.03, 8.25, 39.79], [-0.96, 10.08, 39.43], [-0.04, 1.75, 38.98], [1.53, 3.87, 38.58], [0.14, 5.78, 38.18], [1.51, 7.77, 37.99], [0.31, 9.76, 37.42], [3.95, 1.16, 36.89], [2.81, 3.26, 36.65], [4.33, 5.09, 36.29], [2.96, 7.3, 35.84], [-0.98, 9.42, 35.43], [-0.08, 0.79, 35.04], [1.29, 2.78, 34.85], [0.07, 4.76, 34.28], [1.45, 6.68, 33.77], [0.32, 8.77, 33.51], [4.09, 0.12, 33.2], [2.69, 2.31, 32.63], [4.23, 4.44, 32.32], [2.86, 6.4, 31.84], [-1.18, 8.29, 31.67], [3.15, 10.32, 31.27], [1.29, 1.63, 30.45], [0.43, 3.73, 30.88], [1.5, 5.63, 30.02], [-0.27, 7.54, 29.28], [1.77, 9.75, 29.47], [2.92, 1.07, 28.6]], "relaxed_positions_A": [[4.5, 3.33, 6.98], [3.13, 4.77, 6.81], [-0.03, 1.6, 6.81], [2.88, 2.13, 7.27], [0.55, 4.49, 7.63], [0.28, 0.2, 7.55], [2.95, 2.19, 8.85], [4.29, 3.17, 9.0], [0.4, 0.3, 9.23], [1.69, 2.77, 9.66], [3.14, 0.81, 9.66], [0.31, 4.31, 9.95], [1.39, 1.03, 11.02], [-0.04, 2.54, 11.37], [4.03, 4.49, 11.37], [1.27, 5.02, 11.63], [2.86, 2.11, 12.13], [4.16, 3.08, 12.14], [1.41, 5.12, 13.25], [1.1, 0.81, 13.27], [4.3, 3.18, 13.76], [4.0, 0.39, 14.04], [1.55, 3.71, 14.04], [2.55, 1.89, 14.35], [-0.21, 3.93, 15.45], [2.24, 0.15, 15.76], [0.8, 2.1, 15.76], [3.55, 2.63, 16.05], [1.25, 5.0, 16.54], [0.94, 0.69, 16.56], [3.69, 2.73, 17.66], [-0.51, 3.7, 17.68], [1.08, 0.8, 18.17], [2.39, 3.28, 18.46], [3.83, 1.33, 18.46], [0.94, 4.77, 18.76], [2.08, 1.54, 19.86], [0.63, 3.03, 20.17], [-0.81, 4.99, 20.17], [0.33, 0.24, 20.46], [3.53, 2.61, 20.95], [-0.68, 3.58, 20.97], [0.47, 0.35, 22.07], [1.77, 1.31, 22.09], [-0.54, 3.68, 22.59], [4.67, 0.89, 22.85], [2.21, 4.21, 22.85], [3.24, 2.4, 23.2], [0.46, 4.43, 24.29], [2.95, 0.68, 24.58], [1.49, 2.63, 24.61], [4.24, 3.15, 24.96], [0.34, 0.24, 25.26], [1.65, 1.21, 25.38], [4.36, 3.23, 26.61], [0.18, 4.19, 26.62], [1.74, 1.24, 26.99], [3.1, 3.87, 27.36], [4.59, 1.8, 27.34], [0.04, 0.04, 27.37], [0.6, 8.6, 6.98], [-0.77, 10.04, 6.81], [1.58, 6.87, 6.81], [-1.02, 7.4, 7.27], [2.16, 9.76, 7.63], [1.89, 5.48, 7.55], [-0.95, 7.46, 8.85], [0.39, 8.45, 9.0], [2.02, 5.57, 9.23], [3.3, 8.04, 9.66], [-0.76, 6.08, 9.66], [1.92, 9.58, 9.95], [3.0, 6.3, 11.02], [1.57, 7.81, 11.37], [0.13, 9.76, 11.37], [2.88, 10.29, 11.63], [-1.04, 7.39, 12.13], [0.26, 8.35, 12.14], [3.02, 10.39, 13.25], [2.71, 6.08, 13.27], [0.4, 8.45, 13.76], [0.1, 5.66, 14.04], [3.16, 8.98, 14.04], [-1.35, 7.16, 14.35], [1.41, 9.2, 15.45], [3.85, 5.42, 15.76], [2.41, 7.37, 15.76], [-0.35, 7.9, 16.05], [2.86, 10.27, 16.54], [2.55, 5.96, 16.56], [-0.21, 8.0, 17.66], [1.1, 8.97, 17.68], [2.69, 6.07, 18.17], [-1.51, 8.55, 18.46], [-0.07, 6.6, 18.46], [2.55, 10.04, 18.76], [3.69, 6.81, 19.86], [2.24, 8.31, 20.17], [0.8, 10.26, 20.17], [1.94, 5.51, 20.46], [-0.37, 7.89, 20.95], [0.94, 8.85, 20.97], [2.08, 5.62, 22.07], [3.38, 6.58, 22.09], [1.07, 8.95, 22.58], [0.77, 6.16, 22.86], [-1.69, 9.47, 22.84], [-0.68, 7.66, 23.18], [2.07, 9.69, 24.24], [-0.94, 5.95, 24.63], [3.1, 7.88, 24.6], [0.29, 8.46, 24.88], [1.98, 5.51, 25.28], [3.27, 6.5, 25.43], [0.46, 8.51, 26.5], [1.79, 9.49, 26.45], [3.36, 6.56, 27.05], [-0.79, 9.11, 27.36], [0.7, 7.08, 27.19], [1.71, 5.27, 27.42], [3.89, 1.18, 53.56], [3.15, 3.01, 52.46], [4.18, 5.03, 52.79], [3.32, 6.86, 51.61], [-0.93, 8.82, 51.93], [-0.06, 0.45, 51.54], [1.36, 2.76, 50.98], [-0.15, 4.67, 50.72], [1.37, 6.55, 50.37], [0.23, 8.6, 49.89], [3.9, -0.02, 49.38], [2.71, 2.04, 49.11], [4.21, 3.9, 48.73], [2.88, 6.13, 48.28], [-1.08, 8.24, 47.89], [3.05, 10.16, 47.49], [1.2, 1.6, 47.31], [0.0, 3.59, 46.74], [1.35, 5.53, 46.2], [0.21, 7.63, 45.96], [1.73, 9.47, 45.61], [2.65, 1.13, 45.15], [4.22, 3.26, 44.75], [2.83, 5.17, 44.35], [-1.31, 7.15, 44.16], [3.0, 9.15, 43.6], [1.13, 0.54, 43.06], [-0.01, 2.65, 42.82], [1.51, 4.48, 42.46], [0.14, 6.69, 42.01], [1.71, 8.81, 41.61], [2.61, 0.18, 41.21], [3.98, 2.16, 41.02], [2.78, 4.16, 40.46], [4.13, 6.1, 39.92], [2.99, 8.2, 39.68], [-1.0, 10.03, 39.32], [-0.08, 1.7, 38.87], [1.48, 3.82, 38.47], [0.1, 5.73, 38.07], [1.47, 7.72, 37.88], [0.27, 9.71, 37.31], [3.91, 1.11, 36.78], [2.77, 3.21, 36.54], [4.29, 5.04, 36.18], [2.92, 7.25, 35.73], [-1.03, 9.37, 35.32], [-0.12, 0.74, 34.93], [1.25, 2.73, 34.74], [0.04, 4.73, 34.18], [1.43, 6.62, 33.65], [0.27, 8.7, 33.4], [4.05, 0.05, 33.1], [2.66, 2.25, 32.55], [4.19, 4.39, 32.21], [2.86, 6.37, 31.72], [-1.15, 8.22, 31.46], [3.13, 10.24, 31.18], [1.24, 1.6, 30.35], [0.41, 3.71, 30.75], [1.29, 5.72, 29.97], [-0.88, 7.24, 28.9], [1.75, 9.63, 29.41], [2.88, 0.99, 28.62]], "largest_force_eV_per_A": 0.047}, "notes_on_the_results": {"warnings": ["The joined cell has rearranged, moving an atom of Cd in Cu₂CdGeSe₄ by 1.3 Å, and another search could end elsewhere."]}, "run_times": ["structure search with the learned potential PET-MAD and D3 (184 atoms): 380 s on 16 vCPUs (AMD EPYC).", "r²SCAN+rVV10 potentials and edges of a bulk crystal in our DFT code, 2 runs (8 to 12 atoms): 7 to 15 s each on 16 vCPUs (AMD EPYC).", "HSE06 band edges of a bulk crystal in our DFT code, 2 runs (8 to 12 atoms): 19 to 29 s each on 16 vCPUs (AMD EPYC, Intel Xeon).", "r²SCAN+rVV10 relaxation of a slab in our DFT code, 5 runs (64 to 184 atoms): 125 to 2,147 s each on 16 vCPUs (Intel Xeon).", "r²SCAN+rVV10 single point of a slab in our DFT code, 5 runs (64 to 184 atoms): 51 to 713 s each on 16 vCPUs (AMD EPYC, Intel Xeon)."]}